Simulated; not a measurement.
{"formula": "YSi3N5", "space_group": "P2_12_12_1", "property": "phonon spectrum", "method": {"name": "harmonic phonons by finite displacements in r²SCAN", "program": "The DFT code for the forces and phonopy 4.13 for the interpolation, with our own scripts for the force constants and sums", "known_error": "In our tests of r²SCAN on insulators without moments, the highest optical frequency at Γ, without any longitudinal shift, was typically 1.3% from the measured one (91 crystals) and the entropy at 298 K 1.2% (62), with nine in ten within about 6 and 4%, but one soft polar mode was 30% too low."}, "notes": ["The force constants are from frozen waves at 8 distinct wavevectors, on a superlattice that is at least 9 Å across.", "The LO–TO splitting is from Born charges and ε∞ found by perturbation theory with r²SCAN.", "The optical frequencies at Γ are without the shift of the longitudinal modes.", "On a superlattice under 10 Å across the displacements may be off by 5% or more, since it has few of the long waves on which they rest.", "The sums over the modes are given whether or not the crystal survives to each temperature, and leave out anharmonicity and thermal expansion.", "An instability between the calculated wavevectors could be missed, as could a weak one to a uniform strain.", "The Debye temperature is that of a Debye spectrum with the same mean frequency, and can lie far from the usual one, which rests on the sound waves.", "The dispersion's lines are in the reciprocal axes of the conventional cell, and run from Γ up to the wave that doubles the primitive cell. A point with * is interpolated, which is least sure for the lowest branches, and can make a real mode imaginary. At ζ = 0 the longitudinal modes have their shift for that direction. On a superlattice under 10 Å across, a low mode with * can be off by half or more, as one was in our test of HfVGe. Only the lowest and the highest modes are listed, and … stands for the rest.", "Wavevectors q are in the reciprocal axes of the conventional cell.", "The remaining notes are on the crystal's structure and ground state.", "The gap in r²SCAN is typically 20 to 30% too narrow, by our tests."], "structure": {"cell": {"a": 4.715, "b": 7.74, "c": 11.158}, "sites": [["Y", "4a", 0.0034, 0.0536, 0.3201], ["Si", "4a", 0.0039, 0.7914, 0.5824], ["Si", "4a", 0.0318, 0.6626, 0.8354], ["Si", "4a", 0.0412, 0.9634, 0.0399], ["N", "4a", 0.0782, 0.8431, 0.9163], ["N", "4a", 0.1812, 0.8819, 0.1693], ["N", "4a", 0.183, 0.7045, 0.6994], ["N", "4a", 0.2048, 0.4782, 0.9002], ["N", "4a", 0.2275, 0.1452, 0.9839]], "relaxed_in": "r²SCAN", "starting_structure": "a guess, made by putting other elements into another crystal's structure, and relaxing or resizing it with learned potentials"}, "values": {"has_imaginary_modes": false, "highest_frequency_cm-1": 1247, "optical_frequencies_at_gamma_cm-1": [96, 98, 106, 107, 112, 125, 132, 136, 138, 146, 147, 167, 178, 184, 206, 215, 217, 220, 247, 251, 258, 260, 268, 276, 279, 287, 298, 304, 320, 331, 339, 361, 370, 372, 375, 391, 397, 398, 413, 416, 417, 417, 431, 435, 442, 454, 458, 463, 475, 479, 494, 498, 511, 512, 514, 519, 529, 562, 564, 580, 583, 586, 600, 630, 636, 664, 676, 682, 695, 724, 728, 740, 743, 764, 771, 772, 774, 783, 807, 810, 838, 846, 852, 857, 861, 886, 901, 913, 923, 923, 949, 951, 954, 996, 1004, 1009, 1021, 1031, 1042, 1045, 1093, 1167, 1174, 1204, 1224], "highest_longitudinal_frequency_at_gamma_cm-1": 1247, "frequencies_at_zone_boundary_cm-1": {"q = (0, 0, 1/2)": [64, 64, 70, 70, 101, 101, 118, 118, 134, 134, 138, 138, 147, 147, 155, 155, 183, 183, 229, 229, 242, 242, 249, 249, 252, 252, 276, 276, 300, 300, 321, 321, 343, 343, 355, 355, 378, 378, 397, 397, 405, 405, 421, 421, 427, 427, 446, 446, 446, 446, 472, 472, 486, 486, 494, 494, 522, 522, 527, 527, 571, 571, 577, 577, 598, 598, 632, 632, 669, 669, 690, 690, 731, 731, 741, 741, 769, 769, 773, 773, 808, 808, 828, 828, 849, 849, 860, 860, 904, 904, 923, 923, 930, 930, 962, 962, 998, 998, 1022, 1022, 1035, 1035, 1095, 1095, 1170, 1170, 1231, 1231], "q = (0, 1/2, 0)": [74, 74, 98, 98, 119, 119, 122, 122, 127, 127, 143, 143, 155, 155, 171, 171, 182, 182, 206, 206, 218, 218, 239, 239, 281, 281, 297, 297, 303, 303, 318, 318, 329, 329, 368, 368, 369, 369, 388, 388, 407, 407, 414, 414, 423, 423, 445, 445, 456, 456, 465, 465, 489, 489, 494, 494, 512, 512, 536, 536, 555, 555, 577, 577, 628, 628, 639, 639, 670, 670, 683, 683, 729, 729, 739, 739, 769, 769, 780, 780, 794, 794, 818, 818, 850, 850, 882, 882, 901, 901, 922, 922, 951, 951, 965, 965, 1001, 1001, 1013, 1013, 1039, 1039, 1071, 1071, 1167, 1167, 1227, 1227], "q = (1/2, 0, 1/2)": [87, 87, 109, 109, 115, 115, 122, 122, 139, 139, 140, 140, 175, 175, 180, 180, 196, 196, 217, 217, 257, 257, 271, 271, 292, 292, 298, 298, 314, 314, 316, 316, 328, 328, 337, 337, 365, 365, 372, 372, 391, 391, 402, 402, 416, 416, 424, 424, 440, 440, 444, 444, 470, 470, 491, 491, 529, 529, 544, 544, 570, 570, 589, 589, 622, 622, 635, 635, 648, 648, 656, 656, 730, 730, 752, 752, 779, 779, 780, 780, 822, 822, 845, 845, 858, 858, 861, 861, 888, 888, 890, 890, 953, 953, 967, 967, 1026, 1026, 1033, 1033, 1040, 1040, 1069, 1069, 1179, 1179, 1183, 1183], "q = (1/2, 0, 0)": [89, 89, 108, 108, 115, 115, 120, 120, 137, 137, 146, 146, 164, 164, 190, 190, 203, 203, 219, 219, 251, 251, 263, 263, 290, 290, 296, 296, 309, 309, 322, 322, 331, 331, 340, 340, 367, 367, 375, 375, 387, 387, 398, 398, 417, 417, 424, 424, 443, 443, 454, 454, 463, 463, 486, 486, 526, 526, 548, 548, 571, 571, 592, 592, 613, 613, 634, 634, 647, 647, 661, 661, 729, 729, 752, 752, 779, 779, 784, 784, 818, 818, 846, 846, 856, 856, 861, 861, 887, 887, 892, 892, 953, 953, 965, 965, 1025, 1025, 1030, 1030, 1051, 1051, 1063, 1063, 1180, 1180, 1181, 1181], "q = (0, 1/2, 1/2)": [90, 90, 102, 102, 115, 115, 116, 116, 132, 132, 142, 142, 147, 147, 167, 167, 182, 182, 202, 202, 228, 228, 264, 264, 274, 274, 280, 280, 303, 303, 310, 310, 327, 327, 347, 347, 383, 383, 395, 395, 408, 408, 416, 416, 436, 436, 449, 449, 451, 451, 461, 461, 486, 486, 496, 496, 520, 520, 524, 524, 551, 551, 577, 577, 627, 627, 642, 642, 671, 671, 681, 681, 727, 727, 745, 745, 766, 766, 775, 775, 802, 802, 815, 815, 850, 850, 880, 880, 903, 903, 921, 921, 941, 941, 965, 965, 1003, 1003, 1013, 1013, 1058, 1058, 1061, 1061, 1167, 1167, 1227, 1227], "q = (1/2, 1/2, 0)": [101, 101, 105, 105, 117, 117, 120, 120, 143, 143, 148, 148, 180, 180, 196, 196, 223, 223, 231, 231, 251, 251, 254, 254, 285, 285, 286, 286, 299, 299, 320, 320, 330, 330, 334, 334, 360, 360, 377, 377, 391, 391, 398, 398, 410, 410, 419, 419, 428, 428, 470, 470, 472, 472, 492, 492, 529, 529, 543, 543, 562, 562, 578, 578, 619, 619, 623, 623, 668, 668, 671, 671, 731, 731, 742, 742, 783, 783, 792, 792, 823, 823, 841, 841, 857, 857, 858, 858, 886, 886, 889, 889, 958, 958, 959, 959, 1032, 1032, 1036, 1036, 1048, 1048, 1051, 1051, 1181, 1181, 1184, 1184], "q = (1/2, 1/2, 1/2)": [105, 105, 105, 105, 116, 116, 116, 116, 143, 143, 143, 143, 200, 200, 200, 200, 215, 215, 215, 215, 253, 253, 253, 253, 279, 279, 279, 279, 318, 318, 318, 318, 340, 340, 340, 340, 371, 371, 371, 371, 384, 384, 384, 384, 405, 405, 405, 405, 456, 456, 456, 456, 491, 491, 491, 491, 526, 526, 526, 526, 572, 572, 572, 572, 626, 626, 626, 626, 669, 669, 669, 669, 736, 736, 736, 736, 785, 785, 785, 785, 836, 836, 836, 836, 856, 856, 856, 856, 888, 888, 888, 888, 959, 959, 959, 959, 1031, 1031, 1031, 1031, 1052, 1052, 1052, 1052, 1183, 1183, 1183, 1183]}, "dispersion_cm-1": {"(ζ, 0, 0)": {"ζ = 0": [0, 0, 0, 96, 106, 107, 112, 120, 125, 132, 136, 138, 146, 156, 167, 178, 184, "…", 1093, 1167, 1175, 1204, 1224], "ζ = 1/4*": [73, 78, 97, 99, 106, 107, 119, 124, 133, 137, 143, 144, 156, 162, 170, "…", 1081, 1169, 1174, 1196, 1206], "ζ = 1/2": [89, 89, 108, 108, 115, 115, 120, 120, 137, 137, 146, 146, 164, 164, 190, 190, 203, 203, 219, 219, 251, 251, 263, 263, 290, 290, 296, 296, 309, 309, "…", 1030, 1030, 1051, 1051, 1063, 1063, 1180, 1180, 1181, 1181]}, "(0, ζ, 0)": {"ζ = 0": [0, 0, 0, 96, 98, 106, 107, 112, 125, 132, 138, 143, 147, 167, 167, 178, 184, "…", 1093, 1167, 1174, 1204, 1247], "ζ = 1/4*": [48, 57, 89, 94, 99, 106, 117, 119, 125, 130, 137, 145, 148, 160, 173, "…", 1086, 1166, 1170, 1213, 1241], "ζ = 1/2": [74, 74, 98, 98, 119, 119, 122, 122, 127, 127, 143, 143, 155, 155, 171, 171, 182, 182, 206, 206, 218, 218, 239, 239, 281, 281, 297, 297, 303, 303, "…", 1013, 1013, 1039, 1039, 1071, 1071, 1167, 1167, 1227, 1227]}, "(0, 0, ζ)": {"ζ = 0": [0, 0, 0, 96, 98, 106, 107, 112, 132, 132, 136, 146, 146, 147, 167, 179, 184, 206, "…", 1097, 1167, 1174, 1224, 1237], "ζ = 1/4*": [35, 38, 56, 85, 101, 102, 113, 115, 130, 134, 137, 140, 148, 148, 161, "…", 1096, 1168, 1173, 1226, 1236], "ζ = 1/2": [64, 64, 70, 70, 101, 101, 118, 118, 134, 134, 138, 138, 147, 147, 155, 155, 183, 183, 229, 229, 242, 242, 249, 249, 252, 252, 276, 276, 300, 300, "…", 1022, 1022, 1035, 1035, 1095, 1095, 1170, 1170, 1231, 1231]}}, "density_of_states": {"bin_width_cm-1": 100, "percent_of_modes": [3, 13, 11, 12, 13, 8, 7, 8, 10, 5, 7, 3, 1]}, "mean_frequency_cm-1": 547, "mean_frequency_by_element_cm-1": {"Y": 149, "Si": 543, "N": 629}, "debye_temperature_of_the_mean_frequency_K": 1049, "widest_gap_cm-1": 69, "branch_groups": [{"branches": 72, "range_cm-1": [0, 699], "kinetic_energy_percent": {"N": 46, "Si": 37, "Y": 17}}, {"branches": 4, "range_cm-1": [721, 755], "kinetic_energy_percent": {"Si": 54, "N": 45}}, {"branches": 20, "range_cm-1": [764, 975], "kinetic_energy_percent": {"N": 75, "Si": 25}}, {"branches": 8, "range_cm-1": [996, 1097], "kinetic_energy_percent": {"N": 80, "Si": 20}}, {"branches": 4, "range_cm-1": [1166, 1247], "kinetic_energy_percent": {"N": 84, "Si": 16}}], "zero_point_energy_meV_per_atom": 101.7, "vibrational_free_energy_meV_per_atom": {"50 K": 102, "100 K": 101, "200 K": 96, "298 K": 85, "600 K": 24, "1000 K": -107}, "vibrational_entropy_J_per_K_mol_atoms": {"50 K": 0.6, "100 K": 2.6, "200 K": 7.7, "298 K": 12.8, "600 K": 25.5, "1000 K": 36.9}, "isochoric_heat_capacity_J_per_K_mol_atoms": {"50 K": 1.5, "100 K": 4.7, "200 K": 10.5, "298 K": 14.8, "600 K": 21.1, "1000 K": 23.4}, "isochoric_specific_heat_at_298_K_J_per_g_K": 0.548, "mean_on_site_force_constant_N_per_m": {"Y": 152, "Si": 592, "N": 407}, "rms_displacement_along_one_axis_at_298_K_Å": {"Y": 0.074, "Si": 0.054, "N": 0.073}, "rms_displacement_along_one_axis_at_0_K_Å": {"Y": 0.038, "Si": 0.039, "N": 0.053}, "rms_displacement_by_axis_at_298_K_Å": {"Y": {"a": 0.078, "b": 0.073, "c": 0.072}, "Si": {"a": 0.053, "b": 0.053, "c": 0.056}, "N": {"a": 0.072, "b": 0.073, "c": 0.075}}}, "ground_state": {"method": "r²SCAN", "program": "dft", "energy_above_hull_meV_per_atom": 31, "magnetic_order": "none"}, "notes_on_the_results": {"notes": ["The zone's boundary is listed only where a wave doubles the cell. The softest mode there has 48% of its kinetic energy on Y, 29% on N and 24% on Si. N moves furthest."]}, "run_times": {"this_property": ["r²SCAN single point (36 atoms, 32 k-points): 48 s on 4 vCPUs (AMD EPYC).", "r²SCAN single point, 245 runs: from 8 s (36 atoms, 32 k-points) to 48 s (72 atoms, 16 k-points) on 16 vCPUs (AMD EPYC), summing to 92 min.", "r²SCAN DFPT permittivity and Born charges with their ground state (36 atoms, 30 k-points, further k-points of its own for the field's response): 28 s on 16 vCPUs (AMD EPYC).", "phonopy, phonon spectrum and thermal properties from given force constants (36 atoms): 8 s on 4 vCPUs (AMD EPYC).", "phonopy, phonon density of states from given force constants (36 atoms): 3 s on 4 vCPUs (AMD EPYC).", "phonopy, phonon dispersion from given force constants (36 atoms): 2 s on 4 vCPUs (AMD EPYC).", "Together these used 25 vCPU-hours."]}}